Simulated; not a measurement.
{"formula": "Y5Rh4Si10", "space_group": "P4/mbm", "property": "orbital make-up of the electronic states", "method": {"name": "r²SCAN, with Löwdin's projections of the states", "program": "our DFT code", "known_error": "In our tests on 61 crystals, our DFT code and VASP agreed within 0.05 eV on a centre and 1 point on a share nine times in ten, but another choice of orbitals often changes a share by 10 to 60% of itself, and typically moves a centre by 0.1 eV, or by 0.3 for an early metal's d and 0.7 for a metal's p."}, "notes": ["Our DFT code projects the states on free atoms' orbitals, made orthogonal by Löwdin's method, and our own script averages over energy, so counts and shares are approximate.", "A shell's centre is the mean energy of the middle 80% of its filled states, over all its element's atoms, and its marks are the means around their 10% and 90% points. Its count includes its share of the bonds, so a formally empty shell has one too.", "Energies are from the Fermi level, and states are counted down to −12 eV, or −17 for Y 4d and Si 3p. A shell may have gaps between its marks, so its centre is a mean and needn't be a level. Weight in a distant band can pull a mark far out, and the centre too.", "Densities of states are of both spins, and are converged to about 5%, except beside narrow peaks and in dips. Those at the Fermi level are averaged over about 0.1 eV, so beside a steep edge they take in its tail.", "The rest of the states lies in shells that aren't named, such as most elements' outer s, or in no orbital, as between the atoms. Most metals' empty p shells aren't projected on, so their neighbours' counts and shares take in part of that weight.", "The d shell of Y is wide enough to take in part of the neighbours' states, so its weight in the filled states and at the Fermi level can be too high."], "values": {"filled_shells": {"Y 4d": {"electrons_per_atom": 2.2, "centre_eV": -2.81, "lower_mark_eV": -8.1, "upper_mark_eV": -0.4}, "Rh 4d": {"electrons_per_atom": 8.4, "centre_eV": -3.34, "lower_mark_eV": -5.3, "upper_mark_eV": -1.3}, "Si 3p": {"electrons_per_atom": 2.8, "centre_eV": -3.27, "lower_mark_eV": -6.8, "upper_mark_eV": -0.8}}, "states_at_the_fermi_level_per_eV_per_atom": 0.38, "mean_states_per_eV_per_atom_in_ranges_from_the_fermi_level": {"−1.5 to 0 eV": 0.54, "−0.3 to 0 eV": 0.39, "0 to 0.3 eV": 0.34, "0 to 1.5 eV": 0.27}, "shares_at_the_fermi_level_percent": {"Y 4d": 35, "Si 3p": 35, "Rh 4d": 19, "the rest": 11}, "states_at_the_fermi_level_per_eV_per_atom_of_its_element": {"Y 4d": 0.51, "Rh 4d": 0.34, "Si 3p": 0.25}}, "structure": {"cell": {"a": 12.64, "c": 4.22}, "sites": [["Y", "2a", 0, 0, 0], ["Y", "4h", 0.1125, 0.6125, 0.5], ["Y", "4h", 0.3237, 0.8237, 0.5], ["Rh", "8i", 0.021, 0.244, 0], ["Si", "4g", 0.4339, 0.9339, 0], ["Si", "8i", 0.1614, 0.7983, 0], ["Si", "8j", -0.0029, 0.1603, 0.5]], "relaxed_in": "r²SCAN", "starting_structure": "a guess, made by putting other elements into a known structure and scaling its cell"}, "ground_state": {"method": "r²SCAN", "program": "our DFT code", "energy_above_hull_meV_per_atom": 50, "magnetic_order": "none"}, "notes_on_the_results": {"notes": ["Within 1.5 eV of the Fermi level the density of states, per eV and atom and averaged over about 0.1 eV, is highest (0.81) at the lower end of that range. Within 1.5 eV of the Fermi level it is lowest (0.22) at +0.70 eV."]}, "run_times": {"this_property": ["Our DFT code, r²SCAN single point with density of states (38 atoms, 81 k-points, 576-point k-mesh for the density of states): 2.5 min on 16 vCPUs (Intel Xeon)."]}}